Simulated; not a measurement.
{"material": "C2/m SrBi₂O₄(100) on Fm-3m CrN(100)", "family": "junctions of semiconductors and insulators", "design": {"substrate": "CrN", "film": "SrBi2O4", "fit": 1}, "method": "One abrupt interface between two stoichiometric slabs in vacuum, at 0 K, with the film strained to the substrate. Indices are on the axes of each space group's standard setting. Each crystal was relaxed beforehand in r²SCAN+rVV10 in VASP. The learned potential PET-MAD ranked its faces and endings, and with D3 chose the arrangement, and but for magnetic metals and some other magnets set the film's thinning and inner displacements and each slab's far face, which DFT holds as they are. r²SCAN+rVV10 in our DFT code (PAW, 480 eV, dipole correction) relaxed up to 6 Å on each side of the interface, and the same atoms of each slab alone, for up to three pairs of endings. The values are those of the pair with the highest work of separation less the cost of its two cuts, which is the potential's less what the bare slabs gain in DFT. Band edges are those of the unstrained bulk crystals in HSE06, plus any spin–orbit shift from r²SCAN in VASP, lined up by the atoms' potentials in each slab's middle, and followed to the interface along any field there.", "check_against_measurements": {"summary": "The valence offsets were compared with published measurements on 103 pairs, whatever face was measured, and the conduction offsets on 40, many of them derived from measured gaps. They were 0.91 and 0.93 eV off (root mean square). Half of the valence offsets were within 0.38 eV, but 19 missed by over 1 eV, and the worst by 3.9 eV. Sorted afterwards, those with a face that is said to be made neutral by a partly filled plane, or with a warning of a field, did no better than predicting no change, and those with a gap of over 6 eV were about 1.2 eV off. The work and the dipole are unchecked. About a fifth of the library was added after this comparison: most of its magnets, ordered alloys and semimetals, every crystal of over 24 atoms, and those with Pr, Nd or a noble gas.", "properties": {"valence offset": {"bar": "missed, with a mean error in a change of 0.92 eV, against a bar of 0.35 and 1.76 for predicting no change", "least_change_taken_as_resolved": "0.95 eV"}, "conduction offset": {"bar": "missed, with a mean error in a change of 0.70 eV, against a bar of 0.35 and 1.42 for predicting no change", "least_change_taken_as_resolved": "0.95 eV"}}}, "known_limit": "Our DFT code often warns that a k-mesh, which is shifted off Γ, lacks the crystal's symmetry. For 107 bulk crystals with that warning, the HSE06 gaps were within 0.1 eV of VASP's. Its effect on the slabs is untested.", "warnings": ["Real CrN has another antiferromagnetic order than this one.", "HSE06 can miss a magnet's gap by over 1 eV. It makes those of iron(III)'s and chromium(III)'s oxides too wide, and those of manganese(II)'s compounds too narrow.", "Nothing tests how far the two crystals would react in time, or whether this interface could be grown. Other faces, endings or oxygen contents can give very different values."], "substrate": {"formula": "CrN", "space_group": "Fm-3m", "lattice_lengths_A": [4.15, 4.15, 4.15], "face": "(100)", "cells_in_the_ending": 1, "outer_planes_before_relaxing": "Cr₂N₂, Cr₂N₂ at 2.1 Å", "on_the_relaxed_bare_face": "each element's outermost atom lies at a depth of 0.0 Å for N and 0.1 Å for Cr", "space_group_note": "The group is that without the spins. The cell was relaxed in a magnetic order of lower symmetry.", "hse06_gap_eV": 1.62, "r2scan_rvv10_gap_without_spin_orbit_coupling_eV": 0.29, "spin_orbit_coupling_included": false, "bare_ionisation_energy_eV": 4.92, "bare_electron_affinity_eV": 3.3}, "film": {"formula": "SrBi2O4", "space_group": "C2/m", "lattice_lengths_A": [19.207, 4.337, 6.036], "face": "(100)", "cells_in_the_ending": 1, "outer_planes_before_relaxing": "BiO₂, Bi at 0.4 Å, O at 1.9 Å, O at 2.5 Å", "on_the_relaxed_bare_face": "each element's outermost atom lies at a depth of 0.0 Å for Bi, 0.3 Å for O and 3.1 Å for Sr", "note": "The lattice lengths are the unstrained crystal's, and the bare levels the strained film's.", "hse06_gap_eV": 3.53, "r2scan_rvv10_gap_without_spin_orbit_coupling_eV": 2.99, "spin_orbit_coupling_included": true, "bare_ionisation_energy_eV": 5.4, "bare_electron_affinity_eV": 1.87}, "fit": "2 cells of SrBi₂O₄(100) on 3 of CrN(100), with [001] along [01-1], in 51.6 Å² and 188 atoms; the film is strained by +3.2% and −4.5% in the plane and +0.7% along its normal", "values": {"valence_offset_eV": -1.39, "conduction_offset_eV": 0.52, "work_of_separation_J_per_m2": 0.59, "shortest_distance_across_A": 2.81, "interface_dipole_eV": -0.91, "alignment": "straddling (type I), with the lower conduction edge in CrN and the higher valence edge in CrN"}, "standard_errors": {}, "definitions": {"valence_offset_eV": "The film's valence edge less the substrate's.", "conduction_offset_eV": "The film's conduction edge less the substrate's.", "work_of_separation_J_per_m2": "The energy to part the interface into two relaxed slabs, with the film still strained.", "shortest_distance_across_A": "The shortest distance between an atom of the substrate and one of the film.", "interface_dipole_eV": "How far joining raises the film's levels against the substrate's, from where a common vacuum level puts them."}, "search": ["the learned potential PET-MAD, with D3's dispersion, relaxed 32 placings, and has a work of separation of 0.54 J/m² for this one", "CrN ends, before relaxing and in one cell of its face, in Cr₂N₂, Cr₂N₂ at 2.1 Å", "SrBi₂O₄ ends, before relaxing and in one cell of its face, in BiO₂, Bi at 0.4 Å, O at 1.9 Å, O at 2.5 Å", "the potential has no spin, and was given Al in place of Cr", "in the search, magnetic CrN kept its bulk's structure throughout"], "other_endings": [], "bonding": "shortest distance across 2.81 Å (O–Cr, the film's atom first); contacts within 1.17 times their covalent radii and 0.7 Å of both atoms' shortest: Bi–Cr 5.8 per nm² at 2.92–3.17 Å", "magnetism": ["bulk CrN is antiferromagnetic, with 2.8 µB on Cr, which came lowest from 3 collinear starts in VASP's r²SCAN before it was relaxed, by 23 meV for each magnetic atom; longer and non-collinear orders weren't tried, and the real crystal's may differ", "in our DFT code's spheres, which differ from VASP's, its magnetic atoms nearest the interface have 2.3 to 2.4 µB on Cr, against 2.3 µB on Cr at the bare face; inside the slab they have 2.3 to 2.4 µB on Cr", "CrN's cells are counted as magnetic ones, and its slab's moments needn't cancel", "with spins started as in the bulk, the joined cell has 0.0 µB, and its parts 0.0"], "moments_of_the_structures_atoms_bohr_magnetons": [2.42, -0.0, -2.42, 0.0, 2.35, 0.04, -2.35, -0.04, 2.37, -0.0, -2.37, 0.0, 2.36, -0.0, -2.36, 0.0, 2.36, 0.0, -2.36, -0.0, 2.36, 0.0, -2.36, -0.0, 2.37, 0.0, -2.37, -0.0, 2.35, 0.0, -2.34, -0.0, 2.35, 0.0, -2.35, 0.0, 2.3, -0.03, -2.31, 0.03, 2.37, -0.0, -2.29, 0.01, 2.42, -0.0, -2.42, 0.0, 2.35, 0.04, -2.35, -0.04, 2.37, -0.0, -2.37, 0.0, 2.36, -0.0, -2.36, 0.0, 2.36, 0.0, -2.36, -0.0, 2.36, 0.0, -2.36, -0.0, 2.37, 0.0, -2.37, -0.0, 2.35, 0.0, -2.35, -0.0, 2.35, -0.0, -2.35, 0.0, 2.32, -0.02, -2.31, 0.03, 2.28, -0.0, -2.32, 0.01, 2.42, -0.0, -2.42, 0.0, 2.35, 0.04, -2.35, -0.04, 2.37, -0.0, -2.37, 0.0, 2.36, -0.0, -2.36, 0.0, 2.36, 0.0, -2.36, -0.0, 2.36, 0.0, -2.36, -0.0, 2.37, 0.0, -2.37, -0.0, 2.35, 0.0, -2.34, -0.0, 2.35, 0.0, -2.36, 0.0, 2.3, -0.03, -2.31, 0.03, 2.28, -0.0, -2.32, 0.01, 0.0, 0.0, 0.0, -0.0, 0.0, 0.0, 0.0, 0.0, -0.0, 0.0, 0.0, -0.0, -0.0, -0.0, -0.0, -0.0, -0.0, -0.0, 0.0, -0.0, -0.0, -0.0, 0.0, -0.01, 0.0, 0.0, -0.0, -0.0, 0.0, 0.0, 0.0, -0.0, 0.0, 0.0, 0.0, 0.0, -0.0, -0.0, 0.0, -0.0, -0.0, -0.0, -0.0, -0.0, -0.0, -0.0, 0.0, -0.0, -0.0, 0.0, 0.0, -0.01, 0.0, 0.0, -0.01, -0.0], "structure": {"cell_A": [[0.0, 5.765, 0.0], [-8.956, 0.0, 0.0], [0.0, 0.0, 53.76]], "symbols": "Cr N Cr N Cr N Cr N Cr N Cr N Cr N Cr N Cr N Cr N Cr N Cr N Cr N Cr N Cr N Cr N Cr N Cr N Cr N Cr N Cr N Cr N Cr N Cr N Cr N Cr N Cr N Cr N Cr N Cr N Cr N Cr N Cr N Cr N Cr N Cr N Cr N Cr N Cr N Cr N Cr N Cr N Cr N Cr N Cr N Cr N Cr N Cr N Cr N Cr N Cr N Cr N Cr N Cr N Cr N Cr N Cr N Cr N Cr N Cr N Cr N Cr N Cr N Cr N Cr N Cr N Bi O O Bi O O Sr Sr O O Bi O O Bi Bi O O Bi O O Sr Sr O O Bi O O Bi Bi O O Bi O O Sr Sr O O Bi O O Bi Bi O O Bi O O Sr Sr O O Bi O O Bi", "substrate_atoms": 132, "positions_from_the_learned_potential_A": [[-2.99, 1.84, 6.87], [-4.48, 3.28, 6.87], [-2.99, 4.72, 6.87], [-4.48, 0.4, 6.87], [-4.48, 3.38, 8.94], [-2.99, 4.83, 8.94], [-4.48, 0.5, 8.94], [-2.99, 1.94, 8.94], [-2.99, 4.93, 11.01], [-4.48, 0.61, 11.01], [-2.99, 2.05, 11.01], [-4.48, 3.49, 11.01], [-4.48, 0.71, 13.08], [-2.99, 2.15, 13.08], [-4.48, 3.59, 13.08], [-2.99, 5.03, 13.08], [-2.99, 2.26, 15.16], [-4.48, 3.7, 15.16], [-2.99, 5.14, 15.16], [-4.48, 0.82, 15.16], [-4.48, 3.8, 17.23], [-2.99, 5.24, 17.23], [-4.48, 0.92, 17.23], [-2.99, 2.36, 17.23], [-2.99, 5.35, 19.3], [-4.48, 1.02, 19.3], [-2.99, 2.47, 19.3], [-4.48, 3.91, 19.3], [-4.48, 1.13, 21.37], [-2.99, 2.57, 21.37], [-4.48, 4.01, 21.37], [-2.99, 5.45, 21.37], [-2.99, 2.67, 23.45], [-4.48, 4.12, 23.45], [-2.99, 5.56, 23.45], [-4.48, 1.23, 23.45], [-4.48, 4.22, 25.52], [-2.99, 5.66, 25.52], [-4.48, 1.34, 25.52], [-2.99, 2.78, 25.52], [-5.97, -0.0, 27.59], [-4.48, 1.44, 27.59], [-5.97, 2.88, 27.59], [-4.48, 4.32, 27.59], [-0.0, 1.84, 6.87], [-1.49, 3.28, 6.87], [-0.0, 4.72, 6.87], [-1.49, 0.4, 6.87], [-1.49, 3.38, 8.94], [-0.0, 4.83, 8.94], [-1.49, 0.5, 8.94], [-0.0, 1.94, 8.94], [-0.0, 4.93, 11.01], [-1.49, 0.61, 11.01], [-0.0, 2.05, 11.01], [-1.49, 3.49, 11.01], [-1.49, 0.71, 13.08], [-0.0, 2.15, 13.08], [-1.49, 3.59, 13.08], [-0.0, 5.03, 13.08], [-0.0, 2.26, 15.16], [-1.49, 3.7, 15.16], [-0.0, 5.14, 15.16], [-1.49, 0.82, 15.16], [-1.49, 3.8, 17.23], [-0.0, 5.24, 17.23], [-1.49, 0.92, 17.23], [-0.0, 2.36, 17.23], [-0.0, 5.35, 19.3], [-1.49, 1.02, 19.3], [-0.0, 2.47, 19.3], [-1.49, 3.91, 19.3], [-1.49, 1.13, 21.37], [-0.0, 2.57, 21.37], [-1.49, 4.01, 21.37], [-0.0, 5.45, 21.37], [-0.0, 2.67, 23.45], [-1.49, 4.12, 23.45], [0.0, 5.56, 23.45], [-1.49, 1.23, 23.45], [-1.49, 4.22, 25.52], [0.0, 5.66, 25.52], [-1.49, 1.34, 25.52], [-0.0, 2.78, 25.52], [-2.99, -0.0, 27.59], [-1.49, 1.44, 27.59], [-2.99, 2.88, 27.59], [-1.49, 4.32, 27.59], [-5.97, 1.84, 6.87], [-7.46, 3.28, 6.87], [-5.97, 4.72, 6.87], [-7.46, 0.4, 6.87], [-7.46, 3.38, 8.94], [-5.97, 4.83, 8.94], [-7.46, 0.5, 8.94], [-5.97, 1.94, 8.94], [-5.97, 4.93, 11.01], [-7.46, 0.61, 11.01], [-5.97, 2.05, 11.01], [-7.46, 3.49, 11.01], [-7.46, 0.71, 13.08], [-5.97, 2.15, 13.08], [-7.46, 3.59, 13.08], [-5.97, 5.03, 13.08], [-5.97, 2.26, 15.16], [-7.46, 3.7, 15.16], [-5.97, 5.14, 15.16], [-7.46, 0.82, 15.16], [-7.46, 3.8, 17.23], [-5.97, 5.24, 17.23], [-7.46, 0.92, 17.23], [-5.97, 2.36, 17.23], [-5.97, 5.35, 19.3], [-7.46, 1.02, 19.3], [-5.97, 2.47, 19.3], [-7.46, 3.91, 19.3], [-7.46, 1.13, 21.37], [-5.97, 2.57, 21.37], [-7.46, 4.01, 21.37], [-5.97, 5.45, 21.37], [-5.97, 2.67, 23.45], [-7.46, 4.12, 23.45], [-5.97, 5.56, 23.45], [-7.46, 1.23, 23.45], [-7.46, 4.22, 25.52], [-5.97, 5.66, 25.52], [-7.46, 1.34, 25.52], [-5.97, 2.78, 25.52], [0.0, 0.0, 27.59], [-7.46, 1.44, 27.59], [-8.96, 2.88, 27.59], [-7.46, 4.32, 27.59], [-3.75, 1.44, 46.89], [-1.5, 2.0, 46.6], [-3.75, 3.53, 46.5], [-1.51, 4.14, 46.43], [-3.75, 0.73, 45.0], [-5.99, 4.07, 44.42], [-1.51, 1.66, 43.83], [-3.75, 4.73, 43.27], [-3.75, 2.32, 42.66], [-1.51, 5.65, 42.11], [-3.75, 2.26, 40.64], [-1.51, 2.89, 40.5], [-3.75, 4.41, 40.46], [-5.99, 4.99, 40.19], [-1.51, 2.02, 37.27], [-3.75, 2.6, 37.0], [-1.51, 4.12, 36.97], [-3.75, 4.74, 36.83], [-5.99, 1.36, 35.35], [-3.75, 4.66, 34.81], [-3.76, 2.26, 34.2], [-1.51, 5.31, 33.69], [-1.51, 2.88, 33.07], [-3.82, 0.47, 32.49], [-5.99, 2.92, 30.92], [-3.74, 3.46, 30.87], [-1.51, 5.01, 31.04], [-3.7, 5.57, 30.6], [-8.23, 1.44, 46.89], [-5.98, 2.0, 46.6], [-8.22, 3.53, 46.5], [-5.99, 4.14, 46.43], [-8.22, 0.73, 45.0], [-1.51, 4.07, 44.42], [-5.99, 1.66, 43.83], [-8.23, 4.73, 43.27], [-8.23, 2.32, 42.66], [-5.99, 5.65, 42.11], [-8.23, 2.26, 40.64], [-5.99, 2.89, 40.5], [-8.23, 4.41, 40.46], [-1.51, 4.99, 40.19], [-5.99, 2.02, 37.27], [-8.23, 2.6, 37.0], [-5.99, 4.12, 36.97], [-8.23, 4.74, 36.83], [-1.51, 1.36, 35.35], [-8.22, 4.66, 34.81], [-8.22, 2.26, 34.2], [-5.99, 5.34, 33.65], [-6.0, 2.98, 32.93], [-8.16, 0.46, 32.49], [-1.52, 2.86, 31.06], [-8.24, 3.46, 30.84], [-5.99, 5.07, 30.64], [-8.28, 5.56, 30.6]], "relaxed_positions_A": [[-2.99, 1.84, 6.87], [-4.48, 3.28, 6.87], [-2.99, 4.72, 6.87], [-4.48, 0.4, 6.87], [-4.48, 3.38, 8.94], [-2.99, 4.83, 8.94], [-4.48, 0.5, 8.94], [-2.99, 1.94, 8.94], [-2.99, 4.93, 11.01], [-4.48, 0.61, 11.01], [-2.99, 2.05, 11.01], [-4.48, 3.49, 11.01], [-4.48, 0.71, 13.08], [-2.99, 2.15, 13.08], [-4.48, 3.59, 13.08], [-2.99, 5.03, 13.08], [-2.99, 2.26, 15.16], [-4.48, 3.7, 15.16], [-2.99, 5.14, 15.16], [-4.48, 0.82, 15.16], [-4.48, 3.8, 17.23], [-2.99, 5.24, 17.23], [-4.48, 0.92, 17.23], [-2.99, 2.36, 17.23], [-2.99, 5.35, 19.3], [-4.48, 1.02, 19.3], [-2.99, 2.47, 19.3], [-4.48, 3.91, 19.3], [-4.48, 1.13, 21.37], [-2.99, 2.57, 21.37], [-4.48, 4.01, 21.37], [-2.99, 5.45, 21.37], [-2.99, 2.67, 23.43], [-4.48, 4.12, 23.42], [-2.99, 5.56, 23.43], [-4.48, 1.23, 23.42], [-4.48, 4.23, 25.5], [-2.98, 5.65, 25.51], [-4.48, 1.34, 25.51], [-2.99, 2.76, 25.53], [-5.97, -0.02, 27.56], [-4.49, 1.45, 27.54], [-5.97, 2.88, 27.5], [-4.48, 4.32, 27.53], [0.0, 1.84, 6.87], [-1.49, 3.28, 6.87], [0.0, 4.72, 6.87], [-1.49, 0.4, 6.87], [-1.49, 3.38, 8.94], [0.0, 4.83, 8.94], [-1.49, 0.5, 8.94], [0.0, 1.94, 8.94], [0.0, 4.93, 11.01], [-1.49, 0.61, 11.01], [0.0, 2.05, 11.01], [-1.49, 3.49, 11.01], [-1.49, 0.71, 13.08], [0.0, 2.15, 13.08], [-1.49, 3.59, 13.08], [0.0, 5.03, 13.08], [0.0, 2.26, 15.16], [-1.49, 3.7, 15.16], [0.0, 5.14, 15.16], [-1.49, 0.82, 15.16], [-1.49, 3.8, 17.23], [0.0, 5.24, 17.23], [-1.49, 0.92, 17.23], [0.0, 2.36, 17.23], [0.0, 5.35, 19.3], [-1.49, 1.02, 19.3], [0.0, 2.47, 19.3], [-1.49, 3.91, 19.3], [-1.49, 1.13, 21.37], [0.0, 2.57, 21.37], [-1.49, 4.01, 21.37], [0.0, 5.45, 21.37], [0.0, 2.67, 23.43], [-1.49, 4.11, 23.43], [-0.0, 5.56, 23.43], [-1.49, 1.23, 23.43], [-1.49, 4.22, 25.51], [-0.0, 5.65, 25.51], [-1.49, 1.35, 25.51], [-0.0, 2.76, 25.53], [-2.99, 0.03, 27.49], [-1.49, 1.45, 27.55], [-3.0, 2.91, 27.51], [-1.5, 4.33, 27.56], [-5.97, 1.84, 6.87], [-7.46, 3.28, 6.87], [-5.97, 4.72, 6.87], [-7.46, 0.4, 6.87], [-7.46, 3.38, 8.94], [-5.97, 4.83, 8.94], [-7.46, 0.5, 8.94], [-5.97, 1.94, 8.94], [-5.97, 4.93, 11.01], [-7.46, 0.61, 11.01], [-5.97, 2.05, 11.01], [-7.46, 3.49, 11.01], [-7.46, 0.71, 13.08], [-5.97, 2.15, 13.08], [-7.46, 3.59, 13.08], [-5.97, 5.03, 13.08], [-5.97, 2.26, 15.16], [-7.46, 3.7, 15.16], [-5.97, 5.14, 15.16], [-7.46, 0.82, 15.16], [-7.46, 3.8, 17.23], [-5.97, 5.24, 17.23], [-7.46, 0.92, 17.23], [-5.97, 2.36, 17.23], [-5.97, 5.35, 19.3], [-7.46, 1.02, 19.3], [-5.97, 2.47, 19.3], [-7.46, 3.91, 19.3], [-7.46, 1.13, 21.37], [-5.97, 2.57, 21.37], [-7.46, 4.01, 21.37], [-5.97, 5.45, 21.37], [-5.97, 2.67, 23.43], [-7.46, 4.12, 23.42], [-5.97, 5.55, 23.43], [-7.46, 1.23, 23.42], [-7.46, 4.23, 25.5], [-5.97, 5.65, 25.54], [-7.46, 1.34, 25.51], [-5.97, 2.76, 25.52], [-0.0, 0.03, 27.49], [-7.46, 1.45, 27.54], [-8.95, 2.91, 27.51], [-7.47, 4.32, 27.53], [-3.75, 1.56, 46.64], [-1.5, 2.12, 46.35], [-3.74, 3.64, 46.24], [-1.51, 4.26, 46.18], [-3.74, 0.84, 44.75], [-5.98, 4.19, 44.16], [-1.5, 1.78, 43.57], [-3.74, 4.85, 43.02], [-3.75, 2.44, 42.4], [-1.51, 5.77, 41.86], [-3.75, 2.38, 40.38], [-1.51, 3.0, 40.24], [-3.75, 4.53, 40.21], [-5.98, 5.11, 39.94], [-1.51, 2.13, 37.02], [-3.75, 2.72, 36.75], [-1.51, 4.24, 36.71], [-3.75, 4.86, 36.57], [-5.98, 1.48, 35.1], [-3.75, 4.79, 34.56], [-3.76, 2.4, 33.92], [-1.51, 5.42, 33.44], [-1.5, 2.98, 32.84], [-3.83, 0.61, 32.22], [-5.98, 3.03, 30.66], [-3.74, 3.58, 30.72], [-1.51, 5.11, 30.86], [-3.67, 5.66, 30.34], [-8.23, 1.56, 46.64], [-5.98, 2.12, 46.35], [-8.22, 3.64, 46.24], [-5.99, 4.26, 46.18], [-8.22, 0.84, 44.75], [-1.51, 4.19, 44.16], [-5.98, 1.78, 43.57], [-8.22, 4.85, 43.02], [-8.22, 2.44, 42.4], [-5.98, 5.77, 41.86], [-8.22, 2.38, 40.38], [-5.98, 3.0, 40.24], [-8.22, 4.53, 40.21], [-1.51, 5.11, 39.94], [-5.98, 2.13, 37.02], [-8.22, 2.72, 36.75], [-5.98, 4.24, 36.71], [-8.22, 4.86, 36.57], [-1.51, 1.48, 35.1], [-8.22, 4.79, 34.56], [-8.21, 2.39, 33.92], [-5.98, 5.46, 33.37], [-5.99, 3.11, 32.68], [-8.14, 0.61, 32.22], [-1.51, 2.96, 30.83], [-8.23, 3.57, 30.7], [-5.98, 5.19, 30.32], [-8.3, 5.66, 30.33]], "largest_force_eV_per_A": 0.049}, "run_times": ["structure search with the learned potential PET-MAD and D3 (188 atoms): 282 s on 16 vCPUs (AMD EPYC).", "r²SCAN+rVV10 potentials and edges of a bulk crystal in our DFT code, 2 runs (4 to 14 atoms): 5 to 9 s each on 16 vCPUs (AMD EPYC).", "HSE06 band edges of a bulk crystal in our DFT code, 2 runs (4 to 14 atoms): 13 to 26 s each on 16 vCPUs (AMD EPYC, Intel Xeon).", "r²SCAN+rVV10 relaxation of a slab in our DFT code, 5 runs (56 to 188 atoms): 35 to 3,652 s each on 16 vCPUs (AMD EPYC).", "r²SCAN+rVV10 single point of a slab in our DFT code (188 atoms): 312 s on 60 vCPUs (AMD EPYC).", "r²SCAN+rVV10 single point of a slab in our DFT code, 2 runs (56 to 132 atoms): 53 to 125 s each on 16 vCPUs (AMD EPYC, Intel Xeon)."]}